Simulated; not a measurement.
{"property": "wetting of a surface by a metal: the energies of its first pseudomorphic layers", "metal": "Zn", "substrate": "Au(110)", "series": ["Whole layers on Au(110), by the metal", "Whole layers of Zn, by the substrate"], "slab": "The slab was cut from the bulk crystal, and its lowest 3 atoms are held. Its cell has 11 atoms.", "method": "Plane-wave PAW DFT, with a dipole correction, a 17×12 k-mesh shifted off Γ and 0.15 eV of Gaussian smearing, from which the energies are extrapolated to none. r²SCAN+rVV10 (cutoff 450 eV) chose the structures. PBEsol (420 eV), rev-vdW-DF2 (420 eV) and RPBE (420 eV) relaxed those again wherever they give a value, with no wider search. Each of these has its own lattice constant. In the DFT code each final energy had a search for lower electronic states with collinear spins, which doesn't try every magnetic order. There is no spin–orbit, zero-point or thermal term, and no vibrations were calculated. The free atom is in each method's lowest state, which needn't be the real atom's.", "search": "Each layer has one atom in the face's smallest cell. It was relaxed from each deep hollow of the best stack so far. The stacks of two and three were also built whole on the clean slab, with each layer in either of its two deepest places, and relaxed. Each method then relaxed the best again from a shifted start with no symmetry, while the other places may be saddles. The buried layer began as the first, with its atom and the substrate's top one swapped. The face's smallest cell allows nothing with a longer period, such as a slightly denser or looser layer, a dislocation, a ripple, or an alloy or antiferromagnetic order within a layer, any of which could lie lower. The clean face is unreconstructed too, which favours wetting where the real one reconstructs.", "definitions": "A layer's energy is the best stack's with it less the best without it, for each atom, over the unstrained bulk metal. If the first is negative, a whole layer is lower than large islands on this bare surface, so the metal wets it in equilibrium. If it's positive, this pseudomorphic layer alone doesn't wet.", "known_errors": "This method missed our own mark against measurements. In r²SCAN+rVV10 the first layer's sign gave the observed growth in 29 of 35 pairs, and wrongly said 'wets' in 1 and 'does not wet' in 5, while guessing that metals alone are wetted gets 29. Most of the latter misses are cobalt's. Real growth needn't be in equilibrium, and no nitride or carbide was among those pairs. On twelve of their own faces, metals' layers, which should be zero, were within 0.04 eV of it (about 1% of their cohesive energies). The smallest cell can hold a layer that isn't stable. ", "doubts": ["Some of these results are doubtful; see the notes after them."], "layers'_energies_over_the_bulk_metal_eV": {"layer 1": {"r²SCAN+rVV10": -0.56, "PBEsol": -0.55, "rev-vdW-DF2": -0.55}, "layer 2": {"r²SCAN+rVV10": 0.17, "PBEsol": 0.19, "rev-vdW-DF2": 0.17}, "layer 3": {"r²SCAN+rVV10": -0.21, "PBEsol": -0.22, "rev-vdW-DF2": -0.19, "RPBE": -0.18}}, "agreement_on_the_sign": {"layer 1": "all 3 methods agree", "layer 2": "all 3 methods agree", "layer 3": "all 4 methods agree"}, "whole_stack_of_1_over_the_bulk_metal_for_each_cell_eV": {"r²SCAN+rVV10": -0.56, "PBEsol": -0.55, "rev-vdW-DF2": -0.55, "RPBE": -0.5}, "whole_stack_of_2_over_the_bulk_metal_for_each_cell_eV": {"r²SCAN+rVV10": -0.39, "PBEsol": -0.35, "rev-vdW-DF2": -0.38, "RPBE": -0.23}, "first_layer's_change_of_the_surface_energy_J_per_m2": {"r²SCAN+rVV10": -0.75, "PBEsol": -0.74, "rev-vdW-DF2": -0.72}, "first_layer's_binding_against_free_atoms_eV": {"r²SCAN+rVV10": 2.24, "PBEsol": 2.13, "rev-vdW-DF2": 1.65}, "first_layer_buried_under_the_substrate's_top_layer_over_lying_on_it_eV": {"r²SCAN+rVV10": 0.03, "PBEsol": 0.03, "rev-vdW-DF2": 0.03}, "free_atom's_unpaired_electrons": {"r²SCAN+rVV10": 0.0, "PBEsol": 0.0, "rev-vdW-DF2": 0.0, "RPBE": 0.0}, "bulk_metal_cohesive_energy_eV": {"r²SCAN+rVV10": 1.69, "PBEsol": 1.58, "rev-vdW-DF2": 1.1, "RPBE": 0.74}, "in_r²SCAN+rVV10": {"surface_cell_ang": [[2.9, 0.0], [0.0, 4.101]], "bulk_metal": "hcp, with a = 2.594 Å and c = 4.880 Å", "principal_strains_of_the_layers_percent": {"against fcc (110) at the same volume per atom": [6.6, 6.6]}, "clean_slab": {"work_function_eV": 4.99}, "with 1 layer": {"neighbours_beneath_from_the_first_layer_up": ["1 Au at 2.60 Å and 4 Au at 2.63 Å, and straight above Au at a depth of 2.60 Å"], "bader_charges_from_the_first_layer_up_e": [0.5], "Hirshfeld_moments_from_the_first_layer_up_muB": [0.0], "work_function_eV": 4.25, "atoms_ang": ["Au 0.000 0.000 2.000", "Au 1.450 2.050 3.450", "Au 0.000 0.000 4.900", "Au 1.450 2.050 6.349", "Au 0.000 0.000 7.813", "Au 1.450 2.050 9.249", "Au 0.000 0.000 10.726", "Au 1.450 2.050 12.146", "Au 0.000 0.000 13.661", "Au 1.450 2.050 15.021", "Au 0.000 0.000 16.848", "Zn 1.450 2.050 17.617"]}, "with 2 layers": {"neighbours_beneath_from_the_first_layer_up": ["2 Au at 2.67 Å", "4 Zn at 2.54 Å and 2 Au at 2.77 Å"], "bader_charges_from_the_first_layer_up_e": [0.18, 0.15], "Hirshfeld_moments_from_the_first_layer_up_muB": [0.0, 0.0], "work_function_eV": 4.42, "atoms_ang": ["Au 0.000 0.000 2.000", "Au 1.450 2.050 3.450", "Au 0.000 0.000 4.900", "Au 1.449 2.050 6.349", "Au -0.002 0.000 7.806", "Au 1.446 2.050 9.255", "Au -0.005 0.000 10.708", "Au 1.445 2.050 12.165", "Au -0.005 -0.001 13.601", "Au 1.443 2.049 15.102", "Au -0.008 -0.001 16.479", "Zn 1.442 -0.002 18.721", "Zn 2.892 6.149 18.342"]}, "with 3 layers": {"neighbours_beneath_from_the_first_layer_up": ["1 Au at 2.58 Å and 4 Au at 2.65 Å, and straight above Au at a depth of 2.58 Å", "2 Zn at 2.74 Å and 2 Au at 3.04 Å", "4 Zn at 2.55 Å and 2 Zn at 2.66 Å"], "top_layer's_other_places_over_this_one_eV": {"2 Zn at 2.55 Å and 2 Zn at 2.74 Å, and straight above Au at a depth of 5.30 Å": 0.69}, "bader_charges_from_the_first_layer_up_e": [0.39, 0.07, 0.03], "Hirshfeld_moments_from_the_first_layer_up_muB": [0.0, 0.0, 0.0], "work_function_eV": 4.18, "atoms_ang": ["Au 0.000 0.000 2.000", "Au 1.450 2.050 3.450", "Au 0.000 0.000 4.900", "Au 1.450 2.050 6.350", "Au 0.000 0.000 7.806", "Au 1.450 2.051 9.248", "Au 0.000 0.000 10.714", "Au 1.450 2.051 12.146", "Au 0.000 0.000 13.641", "Au 1.450 2.051 15.024", "Au 0.000 0.000 16.751", "Zn 1.450 2.051 17.606", "Zn 1.450 4.101 19.418", "Zn 2.900 6.152 19.833"]}, "with the buried layer": {"top_atoms_ang": ["Au 0.006 0.000 13.661", "Au 1.457 2.050 14.999", "Zn -1.442 0.000 16.849", "Au 2.907 2.050 17.520"]}}, "notes_on_the_results": {"doubts": ["In RPBE the substrate is torn under the stack of 1, but intact in r²SCAN+rVV10, so layer 1's energy isn't given there. The whole stack's is.", "In RPBE the substrate is intact under the stack of 2, but torn under that of 1, so layer 2's energy isn't given there. The whole stack's is.", "In r²SCAN+rVV10's stack of 2, the two layers differ in height by only 0.38 Å, and so are really one denser, buckled layer. The misfit strain of the open face doesn't describe it, and an energy that uses this stack includes that change of structure.", "In r²SCAN+rVV10's stack of 3, the upper two layers differ in height by only 0.41 Å, and so are really one denser, buckled layer. The misfit strain of the open face doesn't describe it, and an energy that uses this stack includes that change of structure.", "With the stack of 1, a layer moved from r²SCAN+rVV10's structure by 1.3 Å in RPBE, so that energy is of another structure, which also affects any that is counted from it.", "Under the stack of 1 an atom of the substrate moved by 0.5 Å in r²SCAN+rVV10, 0.4 Å in PBEsol, 0.4 Å in rev-vdW-DF2 and 1.5 Å in RPBE, so the energy there includes a change of the substrate itself.", "A stack of 1 under which the substrate had torn or sheared, by over 0.8 Å, was 0.11 eV lower in r²SCAN+rVV10, and was set aside."]}, "run_times": ["r²SCAN+rVV10 relaxation of a bulk metal in the DFT code, 2 runs (1 to 2 atoms): 8 to 10 s each on 8 vCPUs (AMD EPYC).", "r²SCAN+rVV10 relaxation of a clean slab (11 atoms): 105 s on 16 vCPUs (AMD EPYC).", "r²SCAN+rVV10 relaxation of whole layers, with the search for lower states, in the DFT code, 22 runs (12 to 14 atoms): 190 to 1,040 s each on 8 vCPUs (AMD EPYC, AMD EPYC 9755, Intel Xeon).", "r²SCAN+rVV10 relaxation of whole layers from a shifted start, with no symmetry, in the DFT code, 5 runs (12 to 14 atoms): 210 to 412 s each on 8 vCPUs (AMD EPYC, AMD EPYC 9755).", "PBEsol relaxation of a bulk metal in the DFT code, 2 runs (1 to 2 atoms): 7 to 8 s each on 8 vCPUs (AMD EPYC).", "PBEsol relaxation of a clean slab (11 atoms): 14 s on 16 vCPUs (AMD EPYC).", "PBEsol relaxation of whole layers, with the search for lower states, in the DFT code, 5 runs (12 to 14 atoms): 111 to 216 s each on 8 vCPUs (AMD EPYC).", "PBEsol relaxation of whole layers from a shifted start, with no symmetry, in the DFT code, 4 runs (12 to 14 atoms): 89 to 212 s each on 8 vCPUs (AMD EPYC).", "rev-vdW-DF2 relaxation of a bulk metal in the DFT code, 2 runs (1 to 2 atoms): 7 to 12 s each on 8 vCPUs (AMD EPYC).", "rev-vdW-DF2 relaxation of a clean slab (11 atoms): 14 s on 16 vCPUs (AMD EPYC).", "rev-vdW-DF2 relaxation of whole layers, with the search for lower states, in the DFT code, 5 runs (12 to 14 atoms): 124 to 282 s each on 8 vCPUs (AMD EPYC).", "rev-vdW-DF2 relaxation of whole layers from a shifted start, with no symmetry, in the DFT code, 4 runs (12 to 14 atoms): 94 to 182 s each on 8 vCPUs (AMD EPYC).", "RPBE relaxation of a bulk metal in the DFT code, 2 runs (1 to 2 atoms): 7 to 8 s each on 8 vCPUs (AMD EPYC).", "RPBE relaxation of a clean slab (11 atoms): 13 s on 16 vCPUs (AMD EPYC).", "RPBE relaxation of whole layers, with the search for lower states, in the DFT code, 4 runs (12 to 14 atoms): 133 to 278 s each on 8 vCPUs (AMD EPYC).", "RPBE relaxation of whole layers from a shifted start, with no symmetry, in the DFT code, 4 runs (12 to 14 atoms): 66 to 146 s each on 8 vCPUs (AMD EPYC).", "r²SCAN+rVV10 single point of a clean slab, with the search for lower states, in the DFT code (11 atoms): 83 s on 16 vCPUs (AMD EPYC).", "r²SCAN+rVV10 states of a free atom in the DFT code (1 atoms): 23 s on 8 vCPUs (AMD EPYC).", "PBEsol single point of a clean slab, with the search for lower states, in the DFT code (11 atoms): 58 s on 16 vCPUs (AMD EPYC).", "PBEsol states of a free atom in the DFT code (1 atoms): 11 s on 8 vCPUs (AMD EPYC).", "rev-vdW-DF2 single point of a clean slab, with the search for lower states, in the DFT code (11 atoms): 54 s on 16 vCPUs (AMD EPYC).", "rev-vdW-DF2 states of a free atom in the DFT code (1 atoms): 14 s on 8 vCPUs (AMD EPYC).", "RPBE single point of a clean slab, with the search for lower states, in the DFT code (11 atoms): 54 s on 16 vCPUs (AMD EPYC).", "RPBE states of a free atom in the DFT code (1 atoms): 7 s on 8 vCPUs (AMD EPYC)."]}